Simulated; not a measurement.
{"material": "P6₃mc MgTe(10-10) on Pca2₁ HfO₂(100)", "family": "junctions of semiconductors and insulators", "design": {"substrate": "HfO2 Pca2_1", "film": "MgTe", "fit": 1}, "method": "One abrupt interface between two stoichiometric slabs in vacuum, at 0 K, with the film strained to the substrate. Indices are on the axes of each space group's standard setting. Each crystal was relaxed beforehand in r²SCAN+rVV10 in VASP. The learned potential PET-MAD ranked its faces and endings, and with D3 chose the arrangement, and but for magnetic metals and some other magnets set the film's thinning and inner displacements and each slab's far face, which DFT holds as they are. r²SCAN+rVV10 in our DFT code (PAW, 480 eV, dipole correction) relaxed up to 6 Å on each side of the interface, and the same atoms of each slab alone, for up to three pairs of endings. The values are those of the pair with the highest work of separation less the cost of its two cuts, which is the potential's less what the bare slabs gain in DFT. Band edges are those of the unstrained bulk crystals in HSE06, plus any spin–orbit shift from r²SCAN in VASP, lined up by the atoms' potentials in each slab's middle, and followed to the interface along any field there.", "check_against_measurements": {"summary": "The valence offsets were compared with published measurements on 103 pairs, whatever face was measured, and the conduction offsets on 40, many of them derived from measured gaps. They were 0.91 and 0.93 eV off (root mean square). Half of the valence offsets were within 0.38 eV, but 19 missed by over 1 eV, and the worst by 3.9 eV. Sorted afterwards, those with a face that is said to be made neutral by a partly filled plane, or with a warning of a field, did no better than predicting no change, and those with a gap of over 6 eV were about 1.2 eV off. The work and the dipole are unchecked. About a fifth of the library was added after this comparison: most of its magnets, ordered alloys and semimetals, every crystal of over 24 atoms, and those with Pr, Nd or a noble gas.", "properties": {"valence offset": {"bar": "missed, with a mean error in a change of 0.92 eV, against a bar of 0.35 and 1.76 for predicting no change", "least_change_taken_as_resolved": "0.95 eV"}, "conduction offset": {"bar": "missed, with a mean error in a change of 0.70 eV, against a bar of 0.35 and 1.42 for predicting no change", "least_change_taken_as_resolved": "0.95 eV"}}}, "warnings": ["Nothing tests how far the two crystals would react in time, or whether this interface could be grown. Other faces, endings or oxygen contents can give very different values."], "caution": "Some of these results are doubtful; see the notes after them.", "substrate": {"formula": "HfO2", "space_group": "Pca2_1", "lattice_lengths_A": [5.223, 5.015, 5.037], "face": "(100)", "cells_in_the_ending": 1, "outer_planes_before_relaxing": "O, O at 0.5 Å, Hf at 1.1 Å, Hf at 1.4 Å (the cut goes through a plane of O₂, and leaves it partly filled, with O)", "on_the_relaxed_bare_face": "each element's outermost atom lies at a depth of 0.0 Å for O and 0.9 Å for Hf", "hse06_gap_eV": 6.04, "r2scan_rvv10_gap_without_spin_orbit_coupling_eV": 4.95, "spin_orbit_coupling_included": true, "bare_ionisation_energy_eV": 8.8, "bare_electron_affinity_eV": 2.76}, "film": {"formula": "MgTe", "space_group": "P6_3mc", "lattice_lengths_A": [4.554, 4.554, 7.436], "face": "(10-10)", "cells_in_the_ending": 1, "outer_planes_before_relaxing": "MgTe, MgTe at 1.3 Å", "on_the_relaxed_bare_face": "each element's outermost atom lies at a depth of 0.0 Å for Te and 0.8 Å for Mg", "note": "The lattice lengths are the unstrained crystal's, and the bare levels the strained film's.", "hse06_gap_eV": 3.11, "r2scan_rvv10_gap_without_spin_orbit_coupling_eV": 3.15, "spin_orbit_coupling_included": true, "bare_ionisation_energy_eV": 6.25, "bare_electron_affinity_eV": 3.14}, "fit": "3 cells of MgTe(10-10) on 4 of HfO₂(100), with [0001] along [011], in 101.0 Å² and 228 atoms; the film is strained by +4.0% and −4.4% in the plane and −0.1% along its normal", "values": {"valence_offset_eV": 3.33, "conduction_offset_eV": 0.4, "work_of_separation_J_per_m2": 0.73, "shortest_distance_across_A": 2.01, "interface_dipole_eV": 0.77, "alignment": "staggered (type II), with the lower conduction edge in HfO₂ and the higher valence edge in MgTe"}, "standard_errors": {}, "definitions": {"valence_offset_eV": "The film's valence edge less the substrate's.", "conduction_offset_eV": "The film's conduction edge less the substrate's.", "work_of_separation_J_per_m2": "The energy to part the interface into two relaxed slabs, with the film still strained.", "shortest_distance_across_A": "The shortest distance between an atom of the substrate and one of the film.", "interface_dipole_eV": "How far joining raises the film's levels against the substrate's, from where a common vacuum level puts them."}, "search": ["the learned potential PET-MAD, with D3's dispersion, relaxed 32 placings, and has a work of separation of 0.79 J/m² for this one", "HfO₂ ends, before relaxing and in one cell of its face, in O, O at 0.5 Å, Hf at 1.1 Å, Hf at 1.4 Å (the cut goes through a plane of O₂, and leaves it partly filled, with O)", "MgTe ends, before relaxing and in one cell of its face, in MgTe, MgTe at 1.3 Å"], "other_endings": [], "bonding": "shortest distance across 2.01 Å (Mg–O, the film's atom first); contacts within 1.17 times their covalent radii and 0.7 Å of both atoms' shortest: Mg–O 4.0 per nm² at 2.01–2.12 Å, Te–Hf 4.0 per nm² at 2.98–3.32 Å", "structure": {"cell_A": [[5.015, 5.037, 0.0], [-10.029, 10.074, 0.0], [0.0, 0.0, 50.4]], "symbols": "O O Hf Hf O O O O Hf Hf O O O O Hf Hf O O O O Hf Hf O O O O Hf Hf O O O O Hf Hf O O O O Hf Hf O O O O Hf Hf O O O O Hf Hf O O O O Hf Hf O O O O Hf Hf O O O O Hf Hf O O O O Hf Hf O O O O Hf Hf O O O O Hf Hf O O O O Hf Hf O O O O Hf Hf O O O O Hf Hf O O O O Hf Hf O O O O Hf Hf O O O O Hf Hf O O O O Hf Hf O O O O Hf Hf O O O O Hf Hf O O O O Hf Hf O O O O Hf Hf O O O O Hf Hf O O O O Hf Hf O O Mg Te Mg Te Mg Te Mg Te Mg Te Mg Te Mg Te Mg Te Mg Te Mg Te Mg Te Mg Te Mg Te Mg Te Mg Te Mg Te Mg Te Mg Te Mg Te Mg Te Mg Te Mg Te Mg Te Mg Te Mg Te Mg Te Mg Te Mg Te Mg Te Mg Te", "substrate_atoms": 168, "positions_from_the_learned_potential_A": [[0.01, 8.85, 6.74], [-2.55, 6.16, 6.93], [-3.81, 7.57, 7.68], [-1.22, 4.99, 7.86], [-2.29, 8.47, 8.55], [-4.93, 6.32, 8.8], [-4.91, 8.83, 9.33], [-2.28, 5.88, 9.67], [-1.2, 7.55, 10.27], [-3.84, 5.01, 10.59], [-2.84, 8.31, 11.17], [-0.18, 6.3, 11.59], [-0.19, 8.81, 11.89], [-2.87, 5.73, 12.38], [-3.85, 7.56, 12.9], [-1.17, 5.04, 13.24], [-2.15, 8.25, 13.76], [-4.81, 6.3, 14.3], [-4.81, 8.82, 14.46], [-2.15, 5.73, 14.99], [-1.17, 7.56, 15.51], [-3.85, 5.04, 15.85], [-2.87, 8.25, 16.37], [-0.2, 6.3, 16.91], [-0.2, 8.82, 17.07], [-2.87, 5.73, 17.6], [-3.85, 7.56, 18.12], [-1.17, 5.04, 18.46], [-2.15, 8.25, 18.98], [-4.84, 6.31, 19.49], [-4.84, 8.82, 19.78], [-2.19, 5.84, 20.19], [-1.17, 7.56, 20.74], [-3.82, 5.12, 21.06], [-2.78, 8.37, 21.71], [-0.18, 6.3, 22.06], [-0.11, 8.87, 22.39], [-2.77, 5.93, 22.97], [-3.82, 7.56, 23.53], [-1.16, 5.24, 23.91], [-2.25, 8.52, 24.35], [-5.3, 6.42, 24.62], [-5.0, 8.85, 6.74], [-2.55, 11.2, 6.93], [-3.81, 12.61, 7.68], [-1.22, 10.03, 7.86], [-7.31, 8.47, 8.55], [-4.93, 11.36, 8.8], [-4.91, 13.87, 9.33], [-2.28, 10.92, 9.67], [-6.21, 7.55, 10.27], [-3.84, 10.05, 10.59], [-7.85, 8.31, 11.17], [-5.2, 6.3, 11.59], [-5.21, 8.81, 11.89], [-2.87, 10.77, 12.38], [-3.85, 12.6, 12.9], [-1.17, 10.08, 13.24], [-7.16, 8.25, 13.76], [-4.81, 11.34, 14.3], [-4.81, 13.85, 14.46], [-2.15, 10.77, 14.99], [-6.18, 7.56, 15.51], [-3.85, 10.08, 15.85], [-7.88, 8.25, 16.37], [-5.22, 6.3, 16.91], [-5.22, 8.82, 17.07], [-2.87, 10.77, 17.6], [-3.85, 12.6, 18.12], [-1.17, 10.08, 18.46], [-7.16, 8.25, 18.98], [-4.82, 11.34, 19.5], [-4.8, 13.87, 19.76], [-2.18, 10.81, 20.24], [-6.21, 7.53, 20.74], [-3.86, 10.08, 21.1], [-7.75, 8.41, 21.67], [-5.11, 6.38, 22.06], [-5.09, 8.93, 22.62], [-2.8, 10.95, 22.87], [-3.76, 12.65, 23.39], [-1.24, 10.04, 23.58], [-7.36, 8.55, 24.49], [-5.13, 11.81, 24.56], [-5.0, 13.89, 6.74], [-7.57, 11.2, 6.93], [1.2, 2.53, 7.68], [-6.24, 10.03, 7.86], [2.72, 3.43, 8.55], [0.08, 1.29, 8.8], [0.11, 3.79, 9.33], [-7.29, 10.92, 9.67], [-6.21, 12.59, 10.27], [-8.85, 10.05, 10.59], [2.18, 3.27, 11.17], [-5.2, 11.33, 11.59], [-5.21, 13.85, 11.89], [-7.88, 10.77, 12.38], [1.17, 2.52, 12.9], [-6.18, 10.08, 13.24], [2.87, 3.21, 13.76], [0.2, 1.26, 14.3], [0.2, 3.78, 14.46], [-7.16, 10.77, 14.99], [-6.18, 12.6, 15.51], [-8.86, 10.08, 15.85], [2.15, 3.21, 16.37], [-5.22, 11.34, 16.91], [-5.22, 13.85, 17.07], [-7.88, 10.77, 17.6], [1.17, 2.52, 18.12], [-6.18, 10.08, 18.46], [2.87, 3.21, 18.98], [0.18, 1.25, 19.49], [0.14, 3.75, 19.86], [-7.19, 10.86, 20.22], [-6.18, 12.61, 20.75], [-8.83, 10.13, 21.08], [2.29, 3.38, 21.78], [-5.16, 11.36, 22.05], [-5.1, 13.91, 22.4], [-7.75, 10.92, 22.98], [1.19, 2.41, 23.68], [-6.09, 10.22, 23.82], [2.43, 3.82, 24.38], [-0.17, 0.97, 24.69], [0.01, 3.82, 6.74], [2.46, 6.16, 6.93], [1.2, 7.57, 7.68], [3.79, 4.99, 7.86], [-2.29, 3.43, 8.55], [0.08, 6.32, 8.8], [0.11, 8.83, 9.33], [2.74, 5.88, 9.67], [-1.2, 2.52, 10.27], [1.18, 5.01, 10.59], [-2.84, 3.27, 11.17], [-0.18, 1.26, 11.59], [-0.19, 3.77, 11.89], [2.15, 5.73, 12.38], [1.17, 7.56, 12.9], [3.85, 5.04, 13.24], [-2.15, 3.21, 13.76], [0.2, 6.3, 14.3], [0.2, 8.82, 14.46], [2.87, 5.73, 14.99], [-1.17, 2.52, 15.51], [1.17, 5.04, 15.85], [-2.87, 3.21, 16.37], [-0.2, 1.26, 16.91], [-0.2, 3.78, 17.07], [2.15, 5.73, 17.6], [1.17, 7.56, 18.12], [3.85, 5.04, 18.46], [-2.15, 3.21, 18.98], [0.2, 6.29, 19.5], [0.21, 8.84, 19.75], [2.8, 5.72, 20.19], [-1.26, 2.42, 20.75], [1.13, 5.0, 21.14], [-2.68, 3.49, 21.66], [-0.02, 1.4, 22.07], [-0.05, 3.88, 22.93], [2.34, 6.1, 22.62], [1.25, 7.61, 23.32], [3.68, 4.96, 23.48], [-2.65, 3.66, 24.55], [0.18, 6.59, 24.59], [-2.07, 8.24, 42.82], [-0.3, 10.02, 43.66], [-6.61, 7.04, 42.27], [-4.62, 9.05, 42.14], [-4.04, 9.62, 39.46], [-2.1, 11.57, 39.52], [-8.25, 8.75, 38.22], [-6.31, 10.71, 38.25], [-2.4, 7.91, 35.59], [-0.45, 9.86, 35.55], [-6.58, 7.07, 34.28], [-4.63, 9.03, 34.32], [-4.07, 9.59, 31.65], [-2.13, 11.54, 31.62], [-8.25, 8.74, 30.31], [-6.3, 10.7, 30.46], [-2.38, 8.0, 27.72], [-0.51, 9.96, 27.56], [-6.47, 7.42, 25.97], [-4.56, 9.24, 26.4], [1.27, 4.89, 42.82], [3.04, 6.67, 43.66], [-3.27, 3.68, 42.27], [-1.28, 5.69, 42.14], [-0.7, 6.26, 39.46], [1.24, 8.21, 39.52], [-4.91, 5.39, 38.22], [-2.96, 7.35, 38.25], [0.94, 4.55, 35.59], [2.89, 6.51, 35.55], [-3.23, 3.71, 34.28], [-1.29, 5.67, 34.32], [-0.73, 6.23, 31.65], [1.22, 8.19, 31.62], [-4.93, 5.37, 30.22], [-2.99, 7.35, 30.4], [0.89, 4.42, 27.83], [2.77, 6.4, 27.76], [-3.27, 3.58, 26.44], [-1.47, 5.52, 26.92], [-5.42, 11.6, 42.82], [-3.64, 13.38, 43.66], [0.08, 0.32, 42.27], [2.07, 2.33, 42.14], [2.64, 2.9, 39.46], [4.59, 4.86, 39.52], [-1.56, 2.03, 38.22], [0.38, 3.99, 38.25], [-5.75, 11.27, 35.59], [-3.8, 13.22, 35.55], [0.11, 0.35, 34.28], [2.05, 2.31, 34.32], [2.61, 2.87, 31.65], [4.56, 4.83, 31.62], [-1.6, 2.0, 30.35], [0.34, 3.94, 30.52], [-5.66, 11.34, 27.82], [-3.71, 13.22, 27.67], [0.05, 0.38, 26.59], [2.02, 2.14, 26.77]], "relaxed_positions_A": [[0.01, 8.85, 6.74], [-2.55, 6.16, 6.93], [-3.81, 7.57, 7.68], [-1.22, 4.99, 7.86], [-2.29, 8.47, 8.55], [-4.93, 6.32, 8.8], [-4.91, 8.83, 9.33], [-2.28, 5.88, 9.67], [-1.2, 7.55, 10.27], [-3.84, 5.01, 10.59], [-2.84, 8.31, 11.17], [-0.18, 6.3, 11.59], [-0.19, 8.81, 11.89], [-2.87, 5.73, 12.38], [-3.85, 7.56, 12.9], [-1.17, 5.04, 13.24], [-2.15, 8.25, 13.76], [-4.81, 6.3, 14.3], [-4.81, 8.82, 14.46], [-2.15, 5.73, 14.99], [-1.17, 7.56, 15.51], [-3.85, 5.04, 15.85], [-2.87, 8.25, 16.37], [-0.2, 6.3, 16.91], [-0.2, 8.82, 17.07], [-2.87, 5.73, 17.6], [-3.85, 7.56, 18.12], [-1.17, 5.04, 18.46], [-2.15, 8.25, 18.98], [-4.83, 6.31, 19.47], [-4.83, 8.82, 19.77], [-2.18, 5.84, 20.18], [-1.16, 7.57, 20.75], [-3.8, 5.12, 21.07], [-2.79, 8.35, 21.68], [-0.19, 6.28, 22.03], [-0.1, 8.87, 22.37], [-2.78, 5.92, 22.95], [-3.83, 7.55, 23.54], [-1.17, 5.23, 23.93], [-2.21, 8.47, 24.3], [-5.29, 6.4, 24.61], [-5.0, 8.85, 6.74], [-2.55, 11.2, 6.93], [-3.81, 12.61, 7.68], [-1.22, 10.03, 7.86], [-7.31, 8.47, 8.55], [-4.93, 11.36, 8.8], [-4.91, 13.87, 9.33], [-2.28, 10.92, 9.67], [-6.21, 7.55, 10.27], [-3.84, 10.05, 10.59], [-7.85, 8.31, 11.17], [-5.2, 6.3, 11.59], [-5.21, 8.81, 11.89], [-2.87, 10.77, 12.38], [-3.85, 12.6, 12.9], [-1.17, 10.08, 13.24], [-7.16, 8.25, 13.76], [-4.81, 11.34, 14.3], [-4.81, 13.85, 14.46], [-2.15, 10.77, 14.99], [-6.18, 7.56, 15.51], [-3.85, 10.08, 15.85], [-7.88, 8.25, 16.37], [-5.22, 6.3, 16.91], [-5.22, 8.82, 17.07], [-2.87, 10.77, 17.6], [-3.85, 12.6, 18.12], [-1.17, 10.08, 18.46], [-7.16, 8.25, 18.98], [-4.81, 11.33, 19.48], [-4.8, 13.87, 19.74], [-2.16, 10.8, 20.24], [-6.19, 7.54, 20.75], [-3.85, 10.07, 21.1], [-7.76, 8.39, 21.65], [-5.12, 6.37, 22.05], [-5.09, 8.92, 22.6], [-2.8, 10.93, 22.87], [-3.76, 12.64, 23.4], [-1.23, 10.03, 23.58], [-7.35, 8.53, 24.47], [-5.13, 11.8, 24.54], [-5.0, 13.89, 6.74], [-7.57, 11.2, 6.93], [1.2, 2.53, 7.68], [-6.24, 10.03, 7.86], [2.72, 3.43, 8.55], [0.08, 1.29, 8.8], [0.11, 3.79, 9.33], [-7.29, 10.92, 9.67], [-6.21, 12.59, 10.27], [-8.85, 10.05, 10.59], [2.18, 3.27, 11.17], [-5.2, 11.33, 11.59], [-5.21, 13.85, 11.89], [-7.88, 10.77, 12.38], [1.17, 2.52, 12.9], [-6.18, 10.08, 13.24], [2.87, 3.21, 13.76], [0.2, 1.26, 14.3], [0.2, 3.78, 14.46], [-7.16, 10.77, 14.99], [-6.18, 12.6, 15.51], [-8.86, 10.08, 15.85], [2.15, 3.21, 16.37], [-5.22, 11.34, 16.91], [-5.22, 13.85, 17.07], [-7.88, 10.77, 17.6], [1.17, 2.52, 18.12], [-6.18, 10.08, 18.46], [2.87, 3.21, 18.98], [0.18, 1.25, 19.48], [0.13, 3.75, 19.85], [-7.17, 10.84, 20.21], [-6.17, 12.61, 20.76], [-8.81, 10.13, 21.09], [2.28, 3.36, 21.74], [-5.16, 11.35, 22.03], [-5.1, 13.9, 22.39], [-7.75, 10.91, 22.96], [1.19, 2.38, 23.71], [-6.1, 10.2, 23.83], [2.46, 3.81, 24.33], [-0.17, 0.96, 24.69], [0.01, 3.82, 6.74], [2.46, 6.16, 6.93], [1.2, 7.57, 7.68], [3.79, 4.99, 7.86], [-2.29, 3.43, 8.55], [0.08, 6.32, 8.8], [0.11, 8.83, 9.33], [2.74, 5.88, 9.67], [-1.2, 2.52, 10.27], [1.18, 5.01, 10.59], [-2.84, 3.27, 11.17], [-0.18, 1.26, 11.59], [-0.19, 3.77, 11.89], [2.15, 5.73, 12.38], [1.17, 7.56, 12.9], [3.85, 5.04, 13.24], [-2.15, 3.21, 13.76], [0.2, 6.3, 14.3], [0.2, 8.82, 14.46], [2.87, 5.73, 14.99], [-1.17, 2.52, 15.51], [1.17, 5.04, 15.85], [-2.87, 3.21, 16.37], [-0.2, 1.26, 16.91], [-0.2, 3.78, 17.07], [2.15, 5.73, 17.6], [1.17, 7.56, 18.12], [3.85, 5.04, 18.46], [-2.15, 3.21, 18.98], [0.21, 6.28, 19.48], [0.22, 8.84, 19.74], [2.81, 5.71, 20.17], [-1.26, 2.41, 20.76], [1.14, 4.99, 21.15], [-2.68, 3.48, 21.64], [-0.02, 1.39, 22.06], [-0.05, 3.87, 22.96], [2.36, 6.1, 22.59], [1.24, 7.6, 23.31], [3.7, 4.98, 23.47], [-2.66, 3.65, 24.52], [0.2, 6.57, 24.57], [-2.09, 8.19, 42.83], [-0.32, 9.97, 43.67], [-6.63, 6.99, 42.28], [-4.64, 9.0, 42.15], [-4.07, 9.57, 39.47], [-2.12, 11.52, 39.53], [-8.27, 8.7, 38.23], [-6.33, 10.66, 38.27], [-2.42, 7.86, 35.6], [-0.48, 9.81, 35.56], [-6.6, 7.02, 34.3], [-4.66, 8.98, 34.33], [-4.1, 9.54, 31.66], [-2.15, 11.49, 31.63], [-8.28, 8.68, 30.33], [-6.32, 10.65, 30.43], [-2.4, 7.94, 27.74], [-0.54, 9.92, 27.53], [-6.47, 7.38, 26.01], [-4.52, 9.21, 26.33], [1.25, 4.84, 42.83], [3.02, 6.62, 43.67], [-3.29, 3.63, 42.28], [-1.3, 5.64, 42.15], [-0.72, 6.21, 39.47], [1.22, 8.16, 39.53], [-4.93, 5.34, 38.23], [-2.98, 7.3, 38.27], [0.92, 4.5, 35.6], [2.87, 6.46, 35.56], [-3.26, 3.66, 34.3], [-1.31, 5.62, 34.33], [-0.75, 6.18, 31.66], [1.2, 8.14, 31.63], [-4.97, 5.31, 30.25], [-3.01, 7.3, 30.39], [0.9, 4.35, 27.84], [2.74, 6.37, 27.75], [-3.3, 3.55, 26.43], [-1.46, 5.48, 26.89], [-5.44, 11.55, 42.83], [-3.66, 13.33, 43.67], [0.05, 0.27, 42.28], [2.05, 2.28, 42.15], [2.62, 2.85, 39.47], [4.57, 4.8, 39.53], [-1.58, 1.98, 38.23], [0.36, 3.94, 38.27], [-5.77, 11.22, 35.6], [-3.82, 13.17, 35.56], [0.09, 0.3, 34.3], [2.03, 2.26, 34.33], [2.59, 2.82, 31.66], [4.54, 4.78, 31.63], [-1.63, 1.94, 30.38], [0.33, 3.89, 30.49], [-5.65, 11.27, 27.82], [-3.72, 13.19, 27.64], [0.02, 0.36, 26.61], [2.05, 2.09, 26.7]], "largest_force_eV_per_A": 0.052}, "notes_on_the_results": {"warnings": ["HfO₂'s bare levels, and so the dipole, are those of its partly filled plane, and may be far from a real surface's. So may the line-up, where the crystals hardly bond."]}, "run_times": ["structure search with the learned potential PET-MAD and D3 (228 atoms): 422 s on 16 vCPUs (Intel Xeon).", "r²SCAN+rVV10 potentials and edges of a bulk crystal in our DFT code, 2 runs (4 to 12 atoms): 10 to 13 s each on 16 vCPUs (AMD EPYC, Intel Xeon).", "HSE06 band edges of a bulk crystal in our DFT code, 2 runs (4 to 12 atoms): 11 s each on 16 vCPUs (AMD EPYC).", "r²SCAN+rVV10 relaxation of a slab in our DFT code, 3 runs (60 to 228 atoms): 62 to 1,409 s each on 16 vCPUs (AMD EPYC, Intel Xeon).", "r²SCAN+rVV10 single point of a slab in our DFT code, 3 runs (60 to 228 atoms): 40 to 697 s each on 16 vCPUs (AMD EPYC)."]}